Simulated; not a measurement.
{"property": "segregation of a dopant, solute or vacancy to a planar fault", "host": "IrAl", "host_structure": "B2", "fault": "antiphase boundary on (1 1 0), with a shift of 1/2[1 -1 1]", "guest": "Pt on a site of Ir", "series": ["Guests on sites of Ir at the antiphase boundary on (1 1 0), with a shift of 1/2[1 -1 1] in B2 IrAl"], "definition": "A segregation energy is that of the cell with the guest at a site, less that with it at the reference, 11.7 Å from the fault's middle. A negative one means that the fault binds the guest. As the clean fault relaxed, its two sides moved 0.7 Å sideways from the ideal structure's.", "method": "r²SCAN, with plane waves and PAW, in a fixed periodic cell of 132 sites, in which the faults lie 23 Å apart and the guest 8.5 Å from its images. The learned potential PET-MAD, which knows no charge, relaxed 15 starts, with the guest or its neighbours pushed off each site. r²SCAN relaxed every atom, from each ideal site, keeping each start's symmetry. The plane waves faded out smoothly about a cutoff of 570 eV, with Gaussian smearing of 0.2 eV, and energies are taken to zero width. It was relaxed on 3×3×1 k-points, and its energy is on 9×8×2. The DFT code's search for lower electronic states ran on each final structure, on the coarser mesh, and included magnetic ones. PBEsol and RPBE repeated the main sites as single points on r²SCAN's structures, at 330 and 330 eV. The structures were scaled by 0.999 for PBEsol and 1.013 for RPBE, which brings the pure host to that functional's own volume. There is no spin–orbit coupling, and no vibration or temperature. Neighbours are listed out to 3.16 Å, or to 1.22 times the nearest one's distance if that is more.", "known_errors": "These segregation energies haven't been checked against measurements. Wider or longer cells, or denser k-meshes, moved the energies of ten substitutional solutes in nonmagnetic elemental metals by 0.005 eV (5%) on average, and at most by 0.02. Larger cells weren't tried in compounds. A search with three times the starts and no symmetry changed one of 13 cases drawn at random, none of them an interstitial, by over 0.01 eV. That was Ni in TiN, by 0.06, which can leave its site in several directions. A metal's expansion is an estimate, corrected by the finer mesh's stress and a guessed stiffness, and can differ by 0.05 Å from its relaxed structure's.", "segregation_energy_on_the_site_nearest_the_fault's_middle_eV": {"r2SCAN": -0.894, "PBEsol": -0.811, "RPBE": -0.764}, "agreement": "The methods agree on the sign. They span 0.13, or 16% of their mean size.", "sites": [{"height_ang": 1.15, "segregation_energy_eV": {"r2SCAN": -0.894, "PBEsol": -0.811, "RPBE": -0.764}, "r2SCAN": {"without_the_guest": {"neighbours_ang": "2 Al at 2.535, 1 Al at 2.554, 2 Al at 2.563, 2 Al at 2.625, 1 Ir at 2.917, 4 Ir at 2.994, 1 Ir at 3.076", "bader_charge_e": -2.39}, "neighbours_ang": "2 Al at 2.563, 1 Al at 2.586, 2 Al at 2.598, 2 Al at 2.649, 1 Ir at 2.918, 2 Ir at 2.992, 2 Ir at 3.005, 1 Ir at 3.062", "move_off_the_site_ang": 0.01, "bader_charge_e": -2.06, "segregation_on_the_coarser_mesh_eV": -0.94}}, {"height_ang": 3.26, "segregation_energy_eV": {"r2SCAN": -0.399, "PBEsol": -0.363, "RPBE": -0.34}, "r2SCAN": {"without_the_guest": {"neighbours_ang": "2 Al at 2.547, 2 Al at 2.590, 2 Al at 2.597, 2 Al at 2.670, 1 Ir at 2.917, 1 Ir at 2.967, 3 Ir at 2.994, 1 Ir at 3.076", "bader_charge_e": -2.28}, "neighbours_ang": "2 Al at 2.581, 2 Al at 2.617, 2 Al at 2.630, 2 Al at 2.707, 1 Ir at 2.903, 1 Ir at 2.957, 2 Ir at 2.986, 1 Ir at 2.999, 1 Ir at 3.069", "move_off_the_site_ang": 0.01, "bader_charge_e": -1.97, "segregation_on_the_coarser_mesh_eV": -0.469}}, {"height_ang": 5.36, "segregation_energy_eV": {"r2SCAN": -0.148}, "r2SCAN": {"without_the_guest": {"neighbours_ang": "2 Al at 2.567, 4 Al at 2.593, 2 Al at 2.641, 1 Ir at 2.967, 1 Ir at 2.980, 4 Ir at 2.994", "bader_charge_e": -2.27}, "neighbours_ang": "2 Al at 2.600, 2 Al at 2.618, 2 Al at 2.623, 2 Al at 2.670, 1 Ir at 2.954, 1 Ir at 2.977, 3 Ir at 2.988, 1 Ir at 2.994", "move_off_the_site_ang": 0.01, "bader_charge_e": -1.99, "segregation_on_the_coarser_mesh_eV": -0.197}}, {"height_ang": 9.58, "segregation_energy_eV": {"r2SCAN": -0.006}, "r2SCAN": {"without_the_guest": {"neighbours_ang": "4 Al at 2.590, 2 Al at 2.593, 2 Al at 2.604, 2 Ir at 2.986, 4 Ir at 2.993", "bader_charge_e": -2.31}, "neighbours_ang": "6 Al at 2.614, 2 Al at 2.623, 1 Ir at 2.982, 4 Ir at 2.991, 1 Ir at 3.000", "move_off_the_site_ang": 0.01, "bader_charge_e": -2.05, "segregation_on_the_coarser_mesh_eV": -0.008}}, {"height_ang": 11.69, "role": "the reference", "stands_at_eV": 0.0, "r2SCAN": {"without_the_guest": {"neighbours_ang": "8 Al at 2.594, 2 Ir at 2.987, 4 Ir at 2.993", "bader_charge_e": -2.31}, "neighbours_ang": "8 Al at 2.614, 4 Ir at 2.990, 2 Ir at 2.999", "move_off_the_site_ang": 0.0, "bader_charge_e": -2.07}}], "relaxation_volume_at_the_reference_from_the_cell's_pressure_r2SCAN_ang3": 2.0, "clean_fault_r2SCAN": {"energy_mJ_per_m2": 576, "expansion_along_the_normal_ang": 0.19, "volume_for_each_site_ang3": 13.52}, "perfect_crystal_r2SCAN": {"space_group": "Pm-3m (221)", "unstrained_cell_to_which_the_indices_refer": {"a_ang": 2.994, "b_ang": 2.994, "c_ang": 2.994, "alpha": 90.0, "beta": 90.0, "gamma": 90.0}, "bulk_modulus_at_fixed_shape_and_sites_GPa": 250}, "structures_r2SCAN": {"about": "The atoms are those nearest the guest, in Å from it, with z along the fault's normal.", "cell_ang": [[0.0, 8.467, 0.0], [-8.981, 0.0, 0.0], [-1.497, 0.723, 23.471]], "at_a_height_of_1.15_ang": ["Pt 0.000 0.000 0.000", "Al -1.512 -0.112 2.067", "Al 1.511 -0.112 2.067", "Al -0.004 1.127 -2.327", "Al -1.527 2.100 -0.073", "Al 1.526 2.101 -0.073", "Al 1.517 -2.170 -0.091", "Al -1.518 -2.170 -0.090", "Ir 0.000 2.008 2.117", "Ir 1.497 -1.017 -2.380", "Ir -1.506 -1.017 -2.380", "Ir 3.005 0.002 0.015", "Ir -3.006 0.002 0.016", "Ir 0.000 -2.213 2.117", "Al -0.004 -3.097 -2.286", "Al 2.995 1.129 -2.286", "Al -3.003 1.128 -2.286", "Ir 2.991 2.009 2.130", "Ir -2.992 2.009 2.130", "Ir 0.000 -0.126 4.223", "Ir 0.000 -4.230 0.007", "Ir 1.485 3.202 -2.368", "Ir -1.493 3.202 -2.368", "Ir 2.993 -2.224 2.127", "Ir -2.993 -2.224 2.127", "Al -0.004 -0.914 -4.420"], "at_the_reference": ["Pt 0.000 0.000 0.000", "Al -1.508 2.133 -0.001", "Al 1.508 -2.133 0.001", "Al -1.508 -2.133 0.001", "Al 1.508 2.133 -0.001", "Al -1.509 -0.004 2.138", "Al -1.508 0.005 -2.138", "Al 1.508 -0.005 2.138", "Al 1.509 0.004 -2.138", "Ir 2.990 0.000 0.000", "Ir -2.990 0.000 0.000", "Ir 0.000 -2.117 -2.113", "Ir 0.000 2.117 2.113", "Ir 0.001 2.126 -2.116", "Ir -0.001 -2.126 2.116", "Ir 0.001 0.008 -4.216", "Ir -0.001 -0.008 4.216", "Ir -2.993 2.112 2.110", "Ir 2.993 -2.112 -2.110", "Ir 2.992 2.112 2.111", "Ir -2.992 -2.112 -2.111", "Ir -2.992 2.118 -2.111", "Ir 2.992 -2.118 2.111", "Ir -2.993 -2.118 2.111", "Ir 2.993 2.118 -2.111", "Ir 0.000 -4.234 0.000"]}, "run_times": ["r²SCAN relaxation of the perfect crystal, in the DFT code (2 atoms): 17 s on 8 vCPUs (AMD EPYC).", "a search of a boundary's structures on the learned potential PET-MAD (22 atoms): 32 s on 16 vCPUs (AMD EPYC).", "r²SCAN relaxation of a fault, with single points of it and of the perfect crystal, in the DFT code (22 atoms): 722 s on 16 vCPUs (AMD EPYC).", "a search of a guest's sites and forms on the learned potential PET-MAD (132 atoms): 41 s on 16 vCPUs (AMD EPYC).", "r²SCAN runs of the wide cell without a guest, in the DFT code, 2 runs (132 atoms): 495 to 1,190 s each on 16 vCPUs (AMD EPYC 9755, Intel Xeon).", "r²SCAN relaxation and single point of a guest at one site, in the DFT code, 4 runs (132 atoms): 1,363 to 1,915 s each on 32 vCPUs (AMD EPYC 9755, Intel Xeon).", "r²SCAN relaxation and single point of a guest at one site, in the DFT code (132 atoms): 2,101 s on 16 vCPUs (Intel Xeon 6975P-C).", "PBEsol search for the perfect crystal's volume, in the DFT code (2 atoms): 5 s on 8 vCPUs (AMD EPYC).", "PBEsol single points on r²SCAN's structures, in the DFT code, 3 runs (132 atoms): 568 to 1,570 s each on 16 vCPUs (AMD EPYC, Intel Xeon, Intel Xeon 6975P-C).", "RPBE search for the perfect crystal's volume, in the DFT code (2 atoms): 6 s on 8 vCPUs (AMD EPYC).", "RPBE single points on r²SCAN's structures, in the DFT code, 3 runs (132 atoms): 660 to 1,440 s each on 16 vCPUs (Intel Xeon, Intel Xeon 6975P-C)."]}